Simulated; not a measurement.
{"property": "nucleation of a metal on a surface: a small cluster", "metal": "Co", "atoms": 3, "substrate": "Si(100)-(2×1), with one Cl on each dimer atom", "series": ["Co clusters on Si(100)-(2×1), with one Cl on each dimer atom, by the number of atoms", "Clusters of 3 atoms on Si(100)-(2×1), with one Cl on each dimer atom, by the metal", "Clusters of 3 Co atoms, by the substrate"], "slab": "The slab was cut from the bulk crystal, with 7 atomic layers and an H-capped back. The lowest 2 layers and their H are held. Its cell has 80 atoms.", "method": "Plane-wave PAW DFT, with a dipole correction, a 2×2 k-mesh shifted off Γ and 0.03 eV of Gaussian smearing, from which the energies are extrapolated to none. r²SCAN+rVV10 (cutoff 510 eV) chose the structures. PBEsol (510 eV) and rev-vdW-DF2 (510 eV) relaxed those again wherever they give a value, with no wider search. All are on r²SCAN+rVV10's lattice. In the DFT code each final energy had a search for lower electronic states with collinear spins, which doesn't try every magnetic order. There is no spin–orbit, zero-point or thermal term, and no vibrations were calculated. The free atom is in each method's lowest state, which needn't be the real atom's.", "search": "The learned potentials PET-MAD-S v1.6.0 and PET-OMat-S v1.0.0 (with D3) and a third one relaxed 594 random, grown and altered starts, some of them as deep as the lone adatom, and any that split or came within 4.3 Å of its periodic image was dropped. r²SCAN+rVV10 at 450 eV on a 1×1 k-mesh shifted off Γ began to relax 18 of their low structures, and went on with 4, of which 2 had the full settings. A potential also chose some of the relaxations' steps, but every structure here ends on DFT's own forces (at most 0.06 eV/Å, or 0.08 in the other relaxed methods). HSE06+D3(BJ)'s values for the lone adatom are from another structure, which another search had chosen, and which is 0.18 eV lower in that method. HSE06+D3(BJ)'s values for the lowest cluster of 2 are from another structure, which another search had chosen, and which is 0.20 eV lower in that method. The lone adatom was relaxed from a structure that another search had found.", "definitions": "On the learned potentials most of this metal's clusters break bonds of this surface, so flat and heaped ones aren't compared. The energies are of the lowest structure that was met by relaxing clusters onto the surface, and include any reaction, so the binding against free atoms is only a lower bound. A positive binding is a gain.", "known_errors": "This method missed our own marks against measurements. In r²SCAN+rVV10, dimers' binding on metals had a median error of 47% (0.09 eV; always guessing the measured median gives 34%), too strong in 6 of 14, with the right sign in 10 of 11 changes over 0.1 eV. Lone atoms' binding, nearly all on metals, had a median error of 26% (0.53 eV; always guessing the measured median gives 15%), too strong in 21 of 26, with the right sign in 48 of 62 changes over 0.1 eV. Whether the flat cluster of six is the lower gave the observed wetting in 50 of 59 pairs, and wrongly said 'wets' in 9 and 'does not wet' in 0, while guessing that metals alone are wetted gets 50. No nitride, silica or passivated face was among these. A search of twice the effort from another seed, on 5 random pairs of this sort, ended over 0.1 eV lower for 3 of 10 structures and as much higher for 1 (by at most 0.6 eV, or 4% of that one's binding against free atoms).", "doubts": ["Some of these results are doubtful; see the notes after them."], "energies_eV": {"binding per atom, against lone adatoms": {"r²SCAN+rVV10": 0.51, "PBEsol": 0.36, "rev-vdW-DF2": 0.39}, "energy per atom over the bulk metal": {"r²SCAN+rVV10": 0.9, "PBEsol": 0.39, "rev-vdW-DF2": 0.74}, "binding per atom, against free atoms": {"r²SCAN+rVV10": 3.99, "PBEsol": 5.43, "rev-vdW-DF2": 4.43}}, "agreement_on_the_sign": {"binding per atom, against lone adatoms": "all 3 methods agree"}, "structures_in_r²SCAN+rVV10": {"surface_cell_ang": [[10.87, 0.0], [0.0, 10.87]], "lowest": {"shape": "planar", "distances_between_neighbours_ang": [2.51, 2.51], "each_atom's_nearest_in_the_slab_ang": ["Si 2.17, Si 2.21, Si 2.23, Si 2.36, Si 2.36, Si 2.38", "Si 2.16, Si 2.20, Si 2.20, Si 2.31, Si 2.31", "Si 2.17, Si 2.21, Si 2.23, Si 2.36, Si 2.36, Si 2.38"], "heights_over_the_clean_slab's_highest_atom_but_H_ang": [-2.25, -3.89, -2.25], "slab_bonds_parted": {"Si–Si": 2}, "largest_move_of_a_slab_atom_but_H_ang": 0.67, "atoms'_Hirshfeld_moments_muB": [0.1, 0.7, 0.1], "moment_of_the_cell_muB": 1.0, "highest_filled_and_lowest_empty_level_on_the_mesh_from_the_vacuum_eV": [-5.78, -5.1], "binding_within_the_cluster_lifted_off_and_frozen_eV": 3.31, "binding_of_that_frozen_cluster_to_the_slab_eV": 8.66, "distance_to_its_periodic_image_ang": 8.6, "atoms_from_its_middle_ang": ["Co -1.36 -1.34 0.55", "Co 0.02 -0.02 -1.09", "Co 1.34 1.36 0.55"], "nearest_slab_atoms_ang": ["Si -0.10 0.10 -3.25", "Si 0.40 -2.19 -0.40", "Si 2.19 -0.40 -0.40", "Si 1.32 1.60 -1.80", "Si -1.60 -1.32 -1.80", "Si -1.98 -3.40 1.08", "Si 3.39 1.98 1.08", "Si -0.11 2.77 -0.38", "Si -2.77 0.11 -0.38", "Si 0.68 -0.68 1.53", "Si -0.96 0.96 1.04", "Si 1.69 3.68 1.04", "Si -3.68 -1.69 1.04"]}}, "lone_adatom": {"binding_against_the_free_atom_eV": {"r²SCAN+rVV10": 3.48, "PBEsol": 5.07, "rev-vdW-DF2": 4.04}, "in_r²SCAN+rVV10": {"each_atom's_nearest_in_the_slab_ang": ["Si 2.23, Si 2.23, Si 2.32, Si 2.32, Si 2.32, Si 2.32"], "heights_over_the_clean_slab's_highest_atom_but_H_ang": [-2.15], "largest_move_of_a_slab_atom_but_H_ang": 0.2, "bader_charge_e": -0.31, "atoms'_Hirshfeld_moments_muB": [0.9], "moment_of_the_cell_muB": 1.0, "highest_filled_and_lowest_empty_level_on_the_mesh_from_the_vacuum_eV": [-5.62, -5.07]}}, "free_atom's_unpaired_electrons": {"r²SCAN+rVV10": 3.0, "PBEsol": 3.0, "rev-vdW-DF2": 3.0, "HSE06+D3(BJ)": 3.0}, "bulk_metal_cohesive_energy_eV": {"r²SCAN+rVV10": 4.89, "PBEsol": 5.82, "rev-vdW-DF2": 5.17}, "fcc_Co_over_the_hcp_that_is_the_reference_eV": {"r²SCAN+rVV10": -0.04, "PBEsol": 0.02, "rev-vdW-DF2": 0.02}, "clean_slab_in_r²SCAN+rVV10": {"band_edges_from_the_vacuum_on_a_2x2_mesh_through_Gamma_eV": [-6.15, -4.9]}, "other_runs": "Those of the lone adatom, the clean slab and the other references are in this pair's record of two atoms, and each smaller cluster's in its own.", "notes_on_the_results": {"doubts": ["The lone adatom lies 2.1 Å below the slab's highest atom but H, and so in the surface or a hollow of it.", "An atom of the lowest cluster of 2 lies 3.4 Å below the slab's highest atom but H, and so in the surface or a hollow of it.", "An atom of the lowest cluster lies 3.9 Å below the slab's highest atom but H, and so in the surface or a hollow of it.", "The cluster that the energies use lies wholly beneath the slab's top layer, so they say nothing of how the metal binds to this surface or wets it.", "On the learned potentials, bonds of the slab parted under 91% of the clusters of four that were let down on it. Such structures are many, so a lower one may well have been missed, for the lone adatom too.", "The program questioned the state or energy of the lowest cluster of 2 in HSE06+D3(BJ) (dispersion_reference_change)."]}, "run_times": ["relaxations with a learned potential, and not DFT, 2 runs (83 atoms): 10 s each on one shared H100.", "search for a cluster's structures on the learned potential PET-MAD-S v1.6.0 (83 atoms): 775 s on 8 vCPUs (Intel Xeon).", "search for a cluster's structures on the learned potential PET-OMat-S v1.0.0 (83 atoms): 472 s on 8 vCPUs (Intel Xeon).", "r²SCAN+rVV10 points of a first look at a cluster, in the DFT code, 3 runs (83 atoms): 11 s each on one H100.", "r²SCAN+rVV10 points of a first look at a cluster (first steps chosen on PET-OMat-S v1.0.0, corrected to them), in the DFT code, 9 runs (83 atoms): 16 to 32 s each on one H100.", "r²SCAN+rVV10 points of a first look at a cluster (first steps chosen on PET-MAD-S v1.6.0, corrected to them), in the DFT code, 6 runs (83 atoms): 18 to 25 s each on one H100.", "r²SCAN+rVV10 points that relax a cluster (first steps chosen on PET-OMat-S v1.0.0, corrected to them), in the DFT code, 2 runs (83 atoms): 14 to 23 s each on one H100.", "r²SCAN+rVV10 points that relax a cluster, in the DFT code (83 atoms): 13 s on one H100.", "r²SCAN+rVV10 points that relax a cluster, with the search for lower states (first steps chosen on PET-OMat-S v1.0.0, corrected to them), in the DFT code, 2 runs (83 atoms): 36 to 39 s each on one H100.", "search for a cluster's structures at the lone adatom's depth, on the learned potential PET-MAD-S v1.6.0, 3 runs (83 atoms): 97 to 120 s each on 16 vCPUs (AMD EPYC, Intel Xeon).", "search for a cluster's structures at the lone adatom's depth, on the learned potential PET-OMat-S v1.0.0, 3 runs (83 atoms): 79 to 96 s each on 16 vCPUs (AMD EPYC, Intel Xeon).", "PBEsol points that relax a cluster, with the search for lower states (first steps chosen on PET-OMat-S v1.0.0, corrected to them), in the DFT code (83 atoms): 23 s on one H100.", "rev-vdW-DF2 points that relax a cluster, with the search for lower states (first steps chosen on PET-OMat-S v1.0.0, corrected to them), in the DFT code (83 atoms): 31 s on one H100.", "r²SCAN+rVV10 single points of a cluster lifted off its slab, with the search for lower states, in the DFT code (3 atoms): 39 s on one H100.", "r²SCAN+rVV10 points that relax a cluster, with the search for lower states, in the DFT code (83 atoms): 35 s on one H100."]}